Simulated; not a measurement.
{"material": "Fddd InOF(011) on I4/mmm Na₂HgO₂(001)", "family": "junctions of semiconductors and insulators", "design": {"substrate": "Na2HgO2", "film": "InOF", "fit": 1}, "method": "One abrupt interface between two stoichiometric slabs in vacuum, at 0 K, with the film strained to the substrate. Indices are on the axes of each space group's standard setting. Each crystal was relaxed beforehand in r²SCAN+rVV10 in VASP. The learned potential PET-MAD ranked its faces and endings, and with D3 chose the arrangement, and but for magnetic metals and some other magnets set the film's thinning and inner displacements and each slab's far face, which DFT holds as they are. r²SCAN+rVV10 in our DFT code (PAW, 480 eV, dipole correction) relaxed up to 6 Å on each side of the interface, and the same atoms of each slab alone, for up to three pairs of endings. The values are those of the pair with the highest work of separation less the cost of its two cuts, which is the potential's less what the bare slabs gain in DFT. Band edges are those of the unstrained bulk crystals in HSE06, plus any spin–orbit shift from r²SCAN in VASP, lined up by the atoms' potentials in each slab's middle, and followed to the interface along any field there.", "check_against_measurements": {"summary": "The valence offsets were compared with published measurements on 103 pairs, whatever face was measured, and the conduction offsets on 40, many of them derived from measured gaps. They were 0.91 and 0.93 eV off (root mean square). Half of the valence offsets were within 0.38 eV, but 19 missed by over 1 eV, and the worst by 3.9 eV. Sorted afterwards, those with a face that is said to be made neutral by a partly filled plane, or with a warning of a field, did no better than predicting no change, and those with a gap of over 6 eV were about 1.2 eV off. The work and the dipole are unchecked. About a fifth of the library was added after this comparison: most of its magnets, ordered alloys and semimetals, every crystal of over 24 atoms, and those with Pr, Nd or a noble gas.", "properties": {"valence offset": {"bar": "missed, with a mean error in a change of 0.92 eV, against a bar of 0.35 and 1.76 for predicting no change", "least_change_taken_as_resolved": "0.95 eV"}, "conduction offset": {"bar": "missed, with a mean error in a change of 0.70 eV, against a bar of 0.35 and 1.42 for predicting no change", "least_change_taken_as_resolved": "0.95 eV"}}}, "known_limit": "Our DFT code often warns that a k-mesh, which is shifted off Γ, lacks the crystal's symmetry. For 107 bulk crystals with that warning, the HSE06 gaps were within 0.1 eV of VASP's. Its effect on the slabs is untested.", "warnings": ["Nothing tests how far the two crystals would react in time, or whether this interface could be grown. Other faces, endings or oxygen contents can give very different values."], "caution": "Some of these results are doubtful; see the notes after them.", "substrate": {"formula": "Na2HgO2", "space_group": "I4/mmm", "lattice_lengths_A": [3.349, 3.349, 13.312], "face": "(001)", "cells_in_the_ending": 1, "outer_planes_before_relaxing": "Na, O at 0.4 Å, Hg at 2.4 Å", "on_the_relaxed_bare_face": "each element's outermost atom lies at a depth of 0.0 Å for Na, 0.3 Å for O and 2.3 Å for Hg", "hse06_gap_eV": 2.79, "r2scan_rvv10_gap_without_spin_orbit_coupling_eV": 1.97, "spin_orbit_coupling_included": true, "bare_ionisation_energy_eV": 4.48, "bare_electron_affinity_eV": 1.69}, "film": {"formula": "InOF", "space_group": "Fddd", "lattice_lengths_A": [7.045, 8.39, 10.218], "face": "(011)", "cells_in_the_ending": 1, "outer_planes_before_relaxing": "F, O₂ at 0.9 Å, In₂ at 1.3 Å, F₂ at 1.6 Å (the cut goes through a plane of F₂, and leaves it partly filled, with F)", "on_the_relaxed_bare_face": "each element's outermost atom lies at a depth of 0.0 Å for F, 0.5 Å for O and 1.1 Å for In", "note": "The lattice lengths are the unstrained crystal's, and the bare levels the strained film's.", "hse06_gap_eV": 3.14, "r2scan_rvv10_gap_without_spin_orbit_coupling_eV": 2.12, "spin_orbit_coupling_included": true, "bare_ionisation_energy_eV": 8.08, "bare_electron_affinity_eV": 4.94}, "fit": "1 cell of InOF(011) on 4 of Na₂HgO₂(001), with [100] along [010], in 44.9 Å² and 132 atoms; the film is strained by +1.3% and −4.9% in the plane and +1.8% along its normal", "values": {"valence_offset_eV": -1.59, "conduction_offset_eV": -1.23, "work_of_separation_J_per_m2": 0.64, "shortest_distance_across_A": 2.18, "interface_dipole_eV": 2.02, "alignment": "staggered (type II), with the lower conduction edge in InOF and the higher valence edge in Na₂HgO₂"}, "standard_errors": {}, "definitions": {"valence_offset_eV": "The film's valence edge less the substrate's.", "conduction_offset_eV": "The film's conduction edge less the substrate's.", "work_of_separation_J_per_m2": "The energy to part the interface into two relaxed slabs, with the film still strained.", "shortest_distance_across_A": "The shortest distance between an atom of the substrate and one of the film.", "interface_dipole_eV": "How far joining raises the film's levels against the substrate's, from where a common vacuum level puts them."}, "search": ["the learned potential PET-MAD, with D3's dispersion, relaxed 32 placings, and has a work of separation of 0.74 J/m² for this one", "Na₂HgO₂ ends, before relaxing and in one cell of its face, in Na, O at 0.4 Å, Hg at 2.4 Å", "InOF ends, before relaxing and in one cell of its face, in F, O₂ at 0.9 Å, In₂ at 1.3 Å, F₂ at 1.6 Å (the cut goes through a plane of F₂, and leaves it partly filled, with F)"], "other_endings": [], "bonding": "shortest distance across 2.18 Å (In–O, the film's atom first); contacts within 1.17 times their covalent radii and 0.7 Å of both atoms' shortest: In–O 2.2 per nm² at 2.18 Å, F–Na 6.7 per nm² at 2.30–2.45 Å, O–Na 4.5 per nm² at 2.33–2.49 Å", "structure": {"cell_A": [[6.698, 0.0, 0.0], [0.0, 6.698, 0.0], [0.0, 0.0, 53.76]], "symbols": "Na O Hg O Na Na O Hg O Na Na O Hg O Na Na O Hg O Na Na O Hg O Na Na O Hg O Na Na O Hg O Na Na O Hg O Na Na O Hg O Na Na O Hg O Na Na O Hg O Na Na O Hg O Na F O O In In F F In In O O F F O O In In F F In In O O F F O O In In F F In In O O F F O O In In F F In In O O F F O O In In F F In In O O F F O O In In F F In In O O F", "substrate_atoms": 60, "positions_from_the_learned_potential_A": [[1.68, 1.67, 7.43], [3.36, 3.35, 7.75], [0.01, 0.0, 9.74], [6.7, 6.7, 11.73], [1.67, 1.67, 12.09], [0.0, 0.0, 14.01], [1.67, 1.67, 14.38], [1.67, 1.67, 16.38], [1.67, 1.67, 18.37], [0.0, 0.0, 18.74], [1.67, 1.68, 20.72], [3.35, 3.35, 20.9], [0.06, 6.69, 23.53], [0.03, 6.65, 25.58], [1.68, 1.82, 25.6], [1.68, 5.02, 7.43], [3.36, 6.7, 7.75], [0.01, 3.35, 9.74], [6.7, 3.35, 11.73], [1.67, 5.02, 12.09], [0.0, 3.35, 14.01], [1.67, 5.02, 14.38], [1.67, 5.02, 16.38], [1.67, 5.02, 18.37], [0.0, 3.35, 18.74], [1.67, 5.02, 20.72], [3.36, 0.0, 21.01], [6.64, 3.34, 22.96], [6.57, 3.32, 24.93], [1.67, 4.85, 25.52], [5.03, 1.67, 7.43], [0.01, 3.35, 7.75], [3.36, 0.0, 9.74], [3.35, 6.7, 11.73], [5.02, 1.67, 12.09], [3.35, 0.0, 14.01], [5.02, 1.67, 14.38], [5.02, 1.67, 16.38], [5.02, 1.67, 18.37], [3.35, 0.0, 18.74], [5.02, 1.67, 20.73], [0.01, 3.35, 20.97], [3.33, 6.69, 23.01], [3.28, 6.67, 24.98], [4.81, 1.69, 25.43], [5.03, 5.02, 7.43], [0.01, 6.7, 7.75], [3.36, 3.35, 9.74], [3.35, 3.35, 11.73], [5.02, 5.02, 12.09], [3.35, 3.35, 14.01], [5.02, 5.02, 14.38], [5.02, 5.02, 16.38], [5.02, 5.02, 18.37], [3.35, 3.35, 18.74], [5.02, 5.03, 20.72], [0.02, 0.01, 21.53], [3.3, 3.37, 22.88], [3.27, 3.39, 24.82], [4.9, 4.97, 25.44], [3.47, 2.84, 46.33], [0.25, 3.45, 45.77], [5.32, 0.18, 45.66], [0.1, 5.5, 45.14], [5.27, 2.31, 45.27], [4.78, 4.43, 44.62], [1.52, 0.62, 45.38], [1.96, 2.78, 44.73], [3.6, 6.28, 44.61], [2.01, 4.95, 44.35], [3.64, 1.66, 44.05], [6.48, 5.7, 43.05], [6.37, 2.03, 43.43], [3.66, 6.16, 42.43], [1.95, 2.95, 42.44], [3.56, 1.64, 41.92], [1.92, 5.05, 42.03], [1.36, 0.42, 41.63], [4.64, 3.51, 41.69], [5.26, 5.54, 41.24], [0.25, 2.27, 41.34], [5.32, 1.03, 40.86], [0.3, 4.39, 40.86], [2.82, 1.64, 39.97], [2.83, 5.0, 39.98], [0.31, 2.24, 39.09], [5.33, 5.59, 39.09], [0.3, 4.38, 38.66], [5.33, 1.04, 38.67], [4.5, 2.99, 38.32], [1.15, 6.33, 38.32], [1.97, 1.59, 37.98], [3.65, 4.94, 37.98], [1.98, 3.73, 37.56], [3.65, 0.38, 37.56], [6.17, 4.34, 36.67], [6.18, 0.99, 36.68], [3.66, 4.94, 35.8], [1.98, 1.59, 35.79], [3.65, 0.38, 35.37], [1.98, 3.74, 35.37], [1.15, 5.69, 35.02], [4.49, 2.33, 35.03], [5.32, 4.28, 34.68], [0.3, 0.94, 34.69], [5.32, 6.43, 34.26], [0.3, 3.08, 34.26], [2.82, 0.34, 33.37], [2.83, 3.69, 33.38], [0.3, 0.93, 32.53], [5.34, 4.39, 32.45], [0.24, 3.06, 32.06], [5.26, 6.54, 32.09], [4.75, 1.92, 31.57], [1.39, 4.88, 31.67], [1.85, 0.26, 31.3], [3.56, 3.75, 31.46], [1.97, 2.36, 30.97], [3.65, 5.96, 30.9], [6.52, 3.42, 29.92], [6.52, 6.44, 30.21], [3.62, 3.73, 29.35], [1.99, 0.41, 28.9], [3.61, 5.83, 28.75], [1.92, 2.6, 28.8], [1.62, 4.75, 27.79], [4.87, 0.92, 28.62], [5.29, 3.07, 28.23], [0.14, 6.59, 27.88], [5.29, 5.14, 27.7], [0.3, 2.06, 27.6], [3.46, 2.42, 27.16]], "relaxed_positions_A": [[1.68, 1.67, 7.43], [3.36, 3.35, 7.75], [0.01, 0.0, 9.74], [6.7, 6.7, 11.73], [1.67, 1.67, 12.09], [0.0, 0.0, 14.01], [1.67, 1.67, 14.38], [1.67, 1.67, 16.38], [1.67, 1.67, 18.37], [0.0, 0.0, 18.74], [1.68, 1.68, 20.73], [3.35, 3.35, 20.93], [0.07, 6.68, 23.58], [0.05, 6.64, 25.64], [1.7, 1.83, 25.57], [1.68, 5.02, 7.43], [3.36, 6.7, 7.75], [0.01, 3.35, 9.74], [6.7, 3.35, 11.73], [1.67, 5.02, 12.09], [0.0, 3.35, 14.01], [1.67, 5.02, 14.38], [1.67, 5.02, 16.38], [1.67, 5.02, 18.37], [0.0, 3.35, 18.74], [1.67, 5.03, 20.72], [3.36, 0.0, 21.03], [6.65, 3.34, 22.96], [6.59, 3.32, 24.93], [1.7, 4.86, 25.5], [5.03, 1.67, 7.43], [0.01, 3.35, 7.75], [3.36, 0.0, 9.74], [3.35, 6.7, 11.73], [5.02, 1.67, 12.09], [3.35, 0.0, 14.01], [5.02, 1.67, 14.38], [5.02, 1.67, 16.38], [5.02, 1.67, 18.37], [3.35, 0.0, 18.74], [5.02, 1.67, 20.73], [0.0, 3.35, 20.99], [3.33, 6.69, 23.01], [3.29, 6.69, 24.99], [4.83, 1.72, 25.4], [5.03, 5.02, 7.43], [0.01, 6.7, 7.75], [3.36, 3.35, 9.74], [3.35, 3.35, 11.73], [5.02, 5.02, 12.09], [3.35, 3.35, 14.01], [5.02, 5.02, 14.38], [5.02, 5.02, 16.38], [5.02, 5.02, 18.37], [3.35, 3.35, 18.74], [5.02, 5.03, 20.72], [0.02, 0.01, 21.6], [3.31, 3.38, 22.89], [3.29, 3.4, 24.83], [4.91, 4.97, 25.42], [3.46, 2.83, 46.32], [0.25, 3.44, 45.76], [5.32, 0.17, 45.65], [0.1, 5.5, 45.14], [5.27, 2.31, 45.27], [4.78, 4.42, 44.62], [1.51, 0.61, 45.38], [1.95, 2.77, 44.72], [3.59, 6.27, 44.6], [2.01, 4.95, 44.34], [3.63, 1.65, 44.04], [6.48, 5.69, 43.04], [6.37, 2.02, 43.43], [3.66, 6.15, 42.42], [1.95, 2.94, 42.43], [3.55, 1.63, 41.92], [1.91, 5.04, 42.02], [1.35, 0.41, 41.63], [4.63, 3.51, 41.69], [5.26, 5.53, 41.24], [0.25, 2.26, 41.34], [5.32, 1.02, 40.85], [0.3, 4.38, 40.85], [2.82, 1.64, 39.96], [2.82, 4.99, 39.97], [0.3, 2.24, 39.09], [5.33, 5.59, 39.08], [0.3, 4.38, 38.66], [5.32, 1.03, 38.66], [4.49, 2.99, 38.31], [1.14, 6.32, 38.32], [1.97, 1.58, 37.98], [3.64, 4.93, 37.98], [1.97, 3.72, 37.55], [3.65, 0.38, 37.55], [6.17, 4.33, 36.66], [6.17, 0.99, 36.67], [3.65, 4.93, 35.79], [1.98, 1.59, 35.78], [3.65, 0.37, 35.36], [1.98, 3.73, 35.36], [1.14, 5.68, 35.01], [4.49, 2.32, 35.02], [5.32, 4.27, 34.68], [0.3, 0.93, 34.68], [5.32, 6.42, 34.26], [0.3, 3.07, 34.25], [2.82, 0.33, 33.36], [2.82, 3.68, 33.37], [0.3, 0.93, 32.54], [5.32, 4.38, 32.46], [0.22, 3.05, 32.04], [5.26, 6.53, 32.07], [4.74, 1.92, 31.59], [1.37, 4.88, 31.72], [1.82, 0.25, 31.26], [3.54, 3.76, 31.45], [1.96, 2.36, 30.97], [3.64, 5.95, 30.9], [6.48, 3.43, 29.95], [6.52, 6.41, 30.24], [3.62, 3.73, 29.36], [1.98, 0.4, 28.92], [3.61, 5.83, 28.74], [1.93, 2.59, 28.78], [1.63, 4.74, 27.79], [4.88, 0.91, 28.67], [5.29, 3.06, 28.22], [0.14, 6.59, 27.82], [5.28, 5.13, 27.71], [0.3, 2.07, 27.61], [3.46, 2.38, 27.19]], "largest_force_eV_per_A": 0.075}, "notes_on_the_results": {"warnings": ["InOF's bare levels, and so the dipole, are those of its partly filled plane, and may be far from a real surface's. So may the line-up, where the crystals hardly bond."]}, "run_times": ["structure search with the learned potential PET-MAD and D3 (132 atoms): 490 s on 16 vCPUs (AMD EPYC).", "r²SCAN+rVV10 potentials and edges of a bulk crystal in our DFT code, 2 runs (5 to 12 atoms): 4 to 18 s each on 16 vCPUs (AMD EPYC).", "HSE06 band edges of a bulk crystal in our DFT code, 2 runs (5 to 12 atoms): 7 to 10 s each on 16 vCPUs (AMD EPYC).", "r²SCAN+rVV10 relaxation of a slab in our DFT code, 3 runs (60 to 132 atoms): 83 to 682 s each on 16 vCPUs (Intel Xeon).", "r²SCAN+rVV10 single point of a slab in our DFT code, 3 runs (60 to 132 atoms): 61 to 172 s each on 16 vCPUs (AMD EPYC, Intel Xeon)."]}